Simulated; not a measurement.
{"material": "I4₁22 CdAs₂(110) on I-42d CuBSe₂(110)", "family": "junctions of semiconductors and insulators", "design": {"substrate": "CuBSe2", "film": "CdAs2", "fit": 1}, "method": "One abrupt interface between two stoichiometric slabs in vacuum, at 0 K, with the film strained to the substrate. Indices are on the axes of each space group's standard setting. Each crystal was relaxed beforehand in r²SCAN+rVV10 in VASP. The learned potential PET-MAD ranked its faces and endings, and with D3 chose the arrangement, and but for magnetic metals and some other magnets set the film's thinning and inner displacements and each slab's far face, which DFT holds as they are. r²SCAN+rVV10 in our DFT code (PAW, 480 eV, dipole correction) relaxed up to 6 Å on each side of the interface, and the same atoms of each slab alone, for up to three pairs of endings. The values are those of the pair with the highest work of separation less the cost of its two cuts, which is the potential's less what the bare slabs gain in DFT. That pair's bare film is then compared, by its shape, with a table, made once beforehand, of the substrates that this library's calculations relaxed for the same cut of its face. Here the most like of them lies clearly above the lowest in a cell that tiles this one, of those with no more paired anions. So the film is also started from that lowest slab, strained to fit, and relaxed and run in the same way as the search's. It ends 0.06 J/m² lower, so the work of separation, the film's bare levels and the dipole are that film's. The field that carries the film's band edges to the interface in the joined cell is still fitted with the search's own film. Band edges are those of the unstrained bulk crystals in HSE06, plus any spin–orbit shift, lined up by the atoms' potentials in each slab's middle, and followed to the interface along any field there. The spin–orbit shifts of CuBSe₂ and CdAs₂ are from r²SCAN in VASP.", "check_against_measurements": {"summary": "The valence offsets were compared with published measurements on 103 pairs, whatever face was measured, and the conduction offsets on 40, many of them derived from measured gaps. They were 0.91 and 0.93 eV off (root mean square). Half of the valence offsets were within 0.38 eV, but 19 missed by over 1 eV, and the worst by 3.9 eV. Sorted afterwards, those with a face that is said to be made neutral by a partly filled plane, or with a warning of a field, did no better than predicting no change, and those with a gap of over 6 eV were about 1.2 eV off. The work and the dipole are unchecked. About a fifth of the library was added after this comparison: most of its magnets, ordered alloys and semimetals, every crystal of over 24 atoms, and those with Pr, Nd or a noble gas.", "properties": {"valence offset": {"bar": "missed, with a mean error in a change of 0.92 eV, against a bar of 0.35 and 1.76 for predicting no change", "least_change_taken_as_resolved": "0.95 eV"}, "conduction offset": {"bar": "missed, with a mean error in a change of 0.70 eV, against a bar of 0.35 and 1.42 for predicting no change", "least_change_taken_as_resolved": "0.95 eV"}}}, "known_limit": "Our DFT code often warns that a k-mesh, which is shifted off Γ, lacks the crystal's symmetry. For 107 bulk crystals with that warning, the HSE06 gaps were within 0.1 eV of VASP's. Its effect on the slabs is untested.", "warnings": ["Nothing tests how far the two crystals would react in time, or whether this interface could be grown. Other faces, endings or oxygen contents can give very different values."], "caution": "Some of these results are doubtful; see the notes after them.", "substrate": {"formula": "CuBSe2", "space_group": "I-42d", "lattice_lengths_A": [5.273, 5.273, 9.643], "face": "(110)", "cells_in_the_ending": 1, "outer_planes_before_relaxing": "CuBSe, Se at 0.3 Å, CuBSe at 2.0 Å, Se at 2.2 Å", "on_the_relaxed_bare_face": "each element's outermost atom lies at a depth of 0.0 Å for Se, 0.9 Å for Cu and 1.1 Å for B", "hse06_gap_eV": 2.34, "r2scan_rvv10_gap_without_spin_orbit_coupling_eV": 1.66, "spin_orbit_coupling_included": true, "bare_ionisation_energy_eV": 5.45, "bare_electron_affinity_eV": 3.1}, "film": {"formula": "CdAs2", "space_group": "I4_122", "lattice_lengths_A": [7.997, 7.997, 4.701], "face": "(110)", "cells_in_the_ending": 2, "outer_planes_before_relaxing": "Cd, As₄ at 1.8 Å, Cd₂ at 2.8 Å", "on_the_relaxed_bare_face": "each element's outermost atom lies at a depth of 0.0 Å for Cd and 0.8 Å for As", "note": "The lattice lengths are the unstrained crystal's, and the bare levels the strained film's.", "hse06_gap_eV": 0.91, "r2scan_rvv10_gap_without_spin_orbit_coupling_eV": 0.6, "spin_orbit_coupling_included": true, "bare_ionisation_energy_eV": 5.02, "bare_electron_affinity_eV": 4.11}, "fit": "4 cells of CdAs₂(110) on 3 of CuBSe₂(110), with [001] along [001], in 107.9 Å² and 216 atoms; the film is strained by +2.6% and −1.1% in the plane and −0.9% along its normal", "values": {"valence_offset_eV": 0.4, "conduction_offset_eV": -1.03, "work_of_separation_J_per_m2": 0.37, "shortest_distance_across_A": 2.31, "interface_dipole_eV": null, "alignment": "straddling (type I), with the lower conduction edge in CdAs₂ and the higher valence edge in CdAs₂"}, "standard_errors": {}, "definitions": {"valence_offset_eV": "The film's valence edge less the substrate's.", "conduction_offset_eV": "The film's conduction edge less the substrate's.", "work_of_separation_J_per_m2": "The energy to part the interface into two relaxed slabs, with the film still strained.", "shortest_distance_across_A": "The shortest distance between an atom of the substrate and one of the film.", "interface_dipole_eV": "How far joining raises the film's levels against the substrate's, from where a common vacuum level puts them."}, "search": ["the learned potential PET-MAD, with D3's dispersion, relaxed 32 placings, and has a work of separation of 0.60 J/m² for this one, against its own bare slabs", "CuBSe₂ ends, before relaxing and in one cell of its face, in CuBSe, Se at 0.3 Å, CuBSe at 2.0 Å, Se at 2.2 Å", "CdAs₂(110) is made neutral by a partly filled outer plane, and ends, before relaxing and in 2 cells of its face, in Cd, As₄ at 1.8 Å, Cd₂ at 2.8 Å", "CdAs₂ is chiral, and the search may have laid it in either hand"], "other_endings": [], "bonding": "shortest distance across 2.31 Å (Cd–B, the film's atom first); contacts within 1.17 times their covalent radii and 0.7 Å of both atoms' shortest: Cd–B 0.9 per nm² at 2.31 Å, Cd–Se 0.9 per nm² at 2.73 Å, Cd–Cu 0.9 per nm² at 2.93 Å", "structure": {"cell_A": [[-7.628, 5.899, 0.0], [-3.029, -11.799, 0.0], [0.0, 0.0, 56.0]], "symbols": "Se Cu B Se Se Cu B Se Se Cu B Se Se Cu B Se Se Cu B Se Se Cu B Se Se Cu B Se Se Cu B Se Se Cu B Se Se Cu B Se Se Cu B Se Se Cu B Se Se Cu B Se Se Cu B Se Se Cu B Se Se Cu B Se Se Cu B Se Se Cu B Se Se Cu B Se Se Cu B Se Se Cu B Se Se Cu B Se Se Cu B Se Se Cu B Se Se Cu B Se Se Cu B Se Se Cu B Se Se Cu B Se Se Cu B Se Se Cu B Se Cd As As As As Cd Cd As As As As Cd Cd As As As As Cd Cd As As As As Cd Cd As As As As Cd Cd As As As As Cd Cd As As As As Cd Cd As As As As Cd Cd As As As As Cd Cd As As As As Cd Cd As As As As Cd Cd As As As As Cd Cd As As As As Cd Cd As As As As Cd Cd As As As As Cd Cd As As As As Cd", "substrate_atoms": 120, "positions_from_the_learned_potential_A": [[-6.96, 0.95, 7.55], [-8.76, -0.19, 8.48], [-6.63, 2.56, 8.55], [-3.24, -2.5, 8.21], [-7.85, 3.62, 9.75], [-6.22, 0.22, 9.72], [-2.2, -2.96, 9.93], [-2.38, -5.03, 10.14], [-3.1, -2.08, 11.63], [-6.83, 2.96, 11.81], [-1.52, -5.9, 11.81], [-7.16, 0.61, 11.94], [-2.57, -5.3, 13.49], [-2.28, -2.95, 13.66], [-6.1, 0.0, 13.66], [-7.71, 3.82, 13.83], [-6.94, 0.87, 15.35], [-1.51, -5.9, 15.52], [-6.86, 2.95, 15.52], [-3.34, -2.35, 15.7], [-7.92, 3.55, 17.22], [-6.1, 0.0, 17.39], [-2.28, -2.95, 17.39], [-2.36, -5.03, 17.56], [-3.13, -2.08, 19.08], [-6.86, 2.95, 19.25], [-1.51, -5.9, 19.25], [-7.15, 0.6, 19.42], [-2.59, -5.3, 20.94], [-2.27, -2.95, 21.1], [-6.09, 0.0, 21.1], [-7.7, 3.81, 21.29], [-6.96, 0.88, 22.76], [-1.55, -5.86, 22.97], [-6.84, 2.96, 23.0], [-3.27, -2.24, 23.11], [-7.83, 3.44, 24.76], [-4.34, -6.15, 24.52], [-2.23, -3.01, 24.73], [-2.34, -5.03, 25.02], [-3.9, -10.85, 7.55], [-2.67, -0.19, 8.48], [-3.56, -9.24, 8.55], [-4.77, 3.39, 8.21], [-4.79, -8.18, 9.75], [-3.16, -11.58, 9.72], [-6.76, -8.86, 9.93], [-3.91, 0.87, 10.14], [-7.66, -7.98, 11.63], [-3.76, -8.84, 11.81], [-3.05, -0.0, 11.81], [-1.06, 0.61, 11.94], [-4.11, 0.6, 13.49], [-3.81, 2.95, 13.66], [-3.03, -11.8, 13.66], [-4.64, -7.98, 13.83], [-3.88, -10.93, 15.35], [-3.05, 0.0, 15.52], [-3.8, -8.85, 15.52], [-4.87, 3.55, 15.7], [-4.85, -8.25, 17.22], [-0.0, 0.0, 17.39], [-3.81, 2.95, 17.39], [-3.9, 0.87, 17.56], [-7.69, -7.98, 19.08], [-3.8, -8.85, 19.25], [-3.05, 0.0, 19.25], [-1.06, 0.6, 19.42], [-4.11, 0.62, 20.96], [-6.83, -8.83, 21.12], [-0.03, -0.02, 21.12], [-4.62, -8.0, 21.29], [-3.91, -10.96, 22.81], [-3.23, 0.23, 23.24], [-3.73, -8.9, 22.99], [-4.86, 3.67, 23.16], [-4.79, -8.46, 24.72], [-5.85, -0.17, 24.56], [-3.63, 2.59, 24.31], [-4.02, 1.01, 25.36], [-5.43, -4.95, 7.55], [-7.23, -6.09, 8.48], [-5.09, -3.34, 8.55], [-9.34, -2.5, 8.21], [-6.32, -2.28, 9.75], [-4.69, -5.68, 9.72], [-8.3, -2.96, 9.93], [-8.48, -5.03, 10.14], [-9.19, -2.08, 11.63], [-5.29, -2.94, 11.81], [-7.62, -5.9, 11.81], [-5.62, -5.29, 11.94], [-8.67, -5.3, 13.49], [-8.38, -2.95, 13.66], [-4.56, -5.9, 13.66], [-6.18, -2.08, 13.83], [-5.41, -5.03, 15.35], [-7.61, -5.9, 15.52], [-5.33, -2.95, 15.52], [-9.44, -2.35, 15.7], [-6.39, -2.35, 17.22], [-4.56, -5.9, 17.39], [-8.38, -2.95, 17.39], [-8.46, -5.03, 17.56], [-9.22, -2.08, 19.08], [-5.33, -2.95, 19.25], [-7.61, -5.9, 19.25], [-5.62, -5.3, 19.42], [-8.68, -5.31, 20.97], [-8.35, -2.95, 21.09], [-4.57, -5.92, 21.11], [-6.15, -2.07, 21.28], [-5.4, -5.01, 22.79], [-7.73, -5.56, 23.23], [-5.22, -2.92, 22.96], [-9.37, -2.36, 23.17], [-6.28, -2.53, 24.7], [-10.28, -6.07, 24.51], [-8.12, -3.43, 24.32], [-8.46, -4.97, 25.42], [-9.25, -5.54, 48.45], [-7.05, -5.77, 47.06], [-5.94, -2.25, 47.19], [-1.89, -2.82, 47.2], [-3.81, -11.1, 47.04], [-4.48, -5.41, 46.01], [-3.35, 0.33, 46.01], [-5.05, -2.98, 45.04], [-8.12, -5.0, 44.99], [-10.36, -5.97, 44.98], [-2.78, -2.1, 45.04], [-3.51, -9.91, 43.28], [-2.0, -4.01, 43.28], [-5.26, -7.22, 41.53], [-4.07, -3.75, 41.53], [-3.75, -1.32, 41.53], [-5.59, -9.65, 41.53], [-6.57, -4.01, 40.49], [-1.24, -1.06, 40.49], [-3.13, -4.49, 39.4], [-6.21, -6.48, 39.4], [-4.64, -10.39, 39.4], [-4.7, -0.58, 39.4], [-9.24, -5.48, 37.67], [-3.91, -2.53, 37.67], [-7.17, -5.75, 35.92], [-5.98, -2.28, 35.93], [-1.84, -2.8, 35.92], [-3.68, -11.13, 35.93], [-4.67, -5.48, 34.89], [-3.15, 0.41, 34.89], [-5.04, -3.02, 33.8], [-8.12, -5.01, 33.79], [-10.36, -5.97, 33.8], [-2.79, -2.06, 33.79], [-3.51, -9.9, 32.03], [-1.99, -4.01, 32.06], [-5.28, -7.22, 30.25], [-4.11, -3.74, 30.41], [-3.71, -1.34, 30.41], [-5.57, -9.63, 30.29], [-6.58, -4.11, 29.14], [-1.19, -0.93, 29.26], [-3.17, -4.45, 28.3], [-6.22, -6.54, 28.1], [-4.62, -10.33, 28.16], [-4.65, -0.57, 28.32], [-3.33, -2.13, 26.57], [-5.44, -8.49, 48.45], [-3.24, -8.72, 47.06], [-2.13, -5.2, 47.19], [-5.71, 0.13, 47.2], [-7.62, -8.15, 47.04], [-8.3, -2.46, 46.01], [-7.17, 3.28, 46.01], [-8.87, -0.03, 45.04], [-4.31, -7.95, 44.99], [-6.55, -8.92, 44.98], [-6.59, 0.85, 45.04], [-7.33, -6.96, 43.28], [-5.81, -1.06, 43.28], [-9.08, -4.27, 41.53], [-7.89, -0.8, 41.53], [-7.56, 1.63, 41.53], [-9.4, -6.7, 41.53], [-2.76, -6.96, 40.49], [-5.06, 1.89, 40.49], [-6.94, -1.54, 39.4], [-10.02, -3.53, 39.4], [-8.46, -7.44, 39.4], [-8.51, 2.37, 39.4], [-5.42, -8.43, 37.67], [-7.72, 0.42, 37.67], [-3.35, -8.7, 35.92], [-2.17, -5.23, 35.93], [-5.65, 0.15, 35.92], [-7.49, -8.18, 35.93], [-8.48, -2.54, 34.89], [-6.97, 3.36, 34.89], [-8.85, -0.07, 33.8], [-4.3, -7.95, 33.79], [-6.55, -8.92, 33.8], [-6.6, 0.89, 33.79], [-7.3, -6.94, 32.02], [-5.84, -1.06, 32.05], [-9.06, -4.24, 30.29], [-7.89, -0.79, 30.3], [-7.51, 1.61, 30.39], [-9.36, -6.67, 30.29], [-2.79, -6.97, 29.19], [-5.02, 2.0, 29.19], [-6.88, -1.51, 28.19], [-10.03, -3.52, 28.19], [-8.47, -7.39, 28.14], [-0.93, -3.51, 28.34], [-7.78, 0.5, 26.57]], "relaxed_positions_A": [[-6.96, 0.95, 7.55], [-8.76, -0.19, 8.48], [-6.63, 2.56, 8.55], [-3.24, -2.5, 8.21], [-7.85, 3.62, 9.75], [-6.22, 0.22, 9.72], [-2.2, -2.96, 9.93], [-2.38, -5.03, 10.14], [-3.1, -2.08, 11.63], [-6.83, 2.96, 11.81], [-1.52, -5.9, 11.81], [-7.16, 0.61, 11.94], [-2.57, -5.3, 13.49], [-2.28, -2.95, 13.66], [-6.1, 0.0, 13.66], [-7.71, 3.82, 13.83], [-6.94, 0.87, 15.35], [-1.51, -5.9, 15.52], [-6.86, 2.95, 15.52], [-3.34, -2.35, 15.7], [-7.92, 3.55, 17.22], [-6.1, 0.0, 17.39], [-2.28, -2.95, 17.39], [-2.36, -5.03, 17.56], [-3.13, -2.08, 19.08], [-6.86, 2.95, 19.25], [-1.51, -5.9, 19.25], [-7.15, 0.6, 19.42], [-2.58, -5.3, 20.95], [-2.28, -2.95, 21.11], [-6.09, -0.0, 21.1], [-7.71, 3.8, 21.28], [-6.94, 0.88, 22.77], [-1.53, -5.9, 22.97], [-6.85, 2.97, 23.0], [-3.28, -2.22, 23.12], [-7.84, 3.44, 24.76], [-4.33, -6.16, 24.54], [-2.24, -3.0, 24.75], [-2.32, -5.04, 25.0], [-3.9, -10.85, 7.55], [-2.67, -0.19, 8.48], [-3.56, -9.24, 8.55], [-4.77, 3.39, 8.21], [-4.79, -8.18, 9.75], [-3.16, -11.58, 9.72], [-6.76, -8.86, 9.93], [-3.91, 0.87, 10.14], [-7.66, -7.98, 11.63], [-3.76, -8.84, 11.81], [-3.05, -0.0, 11.81], [-1.06, 0.61, 11.94], [-4.11, 0.6, 13.49], [-3.81, 2.95, 13.66], [-3.03, -11.8, 13.66], [-4.64, -7.98, 13.83], [-3.88, -10.93, 15.35], [-3.05, 0.0, 15.52], [-3.8, -8.85, 15.52], [-4.87, 3.55, 15.7], [-4.85, -8.25, 17.22], [0.0, 0.0, 17.39], [-3.81, 2.95, 17.39], [-3.9, 0.87, 17.56], [-7.69, -7.98, 19.08], [-3.8, -8.85, 19.25], [-3.05, 0.0, 19.25], [-1.06, 0.6, 19.42], [-4.11, 0.62, 20.96], [-6.84, -8.82, 21.14], [-0.02, -0.03, 21.11], [-4.62, -8.0, 21.29], [-3.9, -10.96, 22.81], [-3.22, 0.27, 23.25], [-3.72, -8.89, 22.98], [-4.86, 3.68, 23.17], [-4.78, -8.47, 24.7], [-5.84, -0.19, 24.57], [-3.62, 2.54, 24.26], [-4.01, 1.01, 25.37], [-5.43, -4.95, 7.55], [-7.23, -6.09, 8.48], [-5.09, -3.34, 8.55], [-9.34, -2.5, 8.21], [-6.32, -2.28, 9.75], [-4.69, -5.68, 9.72], [-8.3, -2.96, 9.93], [-8.48, -5.03, 10.14], [-9.19, -2.08, 11.63], [-5.29, -2.94, 11.81], [-7.62, -5.9, 11.81], [-5.62, -5.29, 11.94], [-8.67, -5.3, 13.49], [-8.38, -2.95, 13.66], [-4.56, -5.9, 13.66], [-6.18, -2.08, 13.83], [-5.41, -5.03, 15.35], [-7.61, -5.9, 15.52], [-5.33, -2.95, 15.52], [-9.44, -2.35, 15.7], [-6.39, -2.35, 17.22], [-4.56, -5.9, 17.39], [-8.38, -2.95, 17.39], [-8.46, -5.03, 17.56], [-9.22, -2.08, 19.08], [-5.33, -2.95, 19.25], [-7.61, -5.9, 19.25], [-5.62, -5.3, 19.42], [-8.67, -5.32, 20.98], [-8.34, -2.96, 21.08], [-4.57, -5.92, 21.11], [-6.15, -2.07, 21.29], [-5.4, -5.01, 22.79], [-7.74, -5.55, 23.31], [-5.22, -2.91, 22.97], [-9.37, -2.38, 23.15], [-6.29, -2.55, 24.69], [-10.29, -6.06, 24.55], [-8.11, -3.48, 24.29], [-8.5, -4.93, 25.5], [-9.24, -5.54, 48.43], [-7.04, -5.77, 47.04], [-5.93, -2.26, 47.18], [-1.88, -2.82, 47.18], [-3.79, -11.1, 47.03], [-4.47, -5.41, 46.0], [-3.34, 0.33, 46.0], [-5.04, -2.98, 45.02], [-8.11, -5.01, 44.98], [-10.35, -5.97, 44.97], [-2.76, -2.1, 45.02], [-3.5, -9.91, 43.26], [-1.99, -4.01, 43.26], [-5.25, -7.22, 41.51], [-4.06, -3.75, 41.52], [-3.73, -1.32, 41.51], [-5.57, -9.65, 41.52], [-6.56, -4.01, 40.47], [-1.23, -1.06, 40.47], [-3.11, -4.49, 39.38], [-6.2, -6.48, 39.38], [-4.63, -10.39, 39.38], [-4.68, -0.58, 39.38], [-9.22, -5.48, 37.66], [-3.89, -2.53, 37.66], [-7.16, -5.75, 35.91], [-5.97, -2.28, 35.91], [-1.83, -2.8, 35.91], [-3.67, -11.13, 35.91], [-4.65, -5.49, 34.87], [-3.14, 0.41, 34.87], [-5.02, -3.02, 33.78], [-8.1, -5.01, 33.78], [-10.35, -5.97, 33.78], [-2.78, -2.06, 33.78], [-3.5, -9.91, 32.04], [-2.0, -4.02, 32.06], [-5.27, -7.23, 30.25], [-4.12, -3.74, 30.41], [-3.72, -1.33, 30.39], [-5.58, -9.66, 30.31], [-6.57, -4.15, 29.12], [-1.19, -0.95, 29.25], [-3.16, -4.45, 28.3], [-6.2, -6.57, 28.07], [-4.63, -10.34, 28.16], [-4.67, -0.57, 28.28], [-3.32, -2.16, 26.62], [-5.43, -8.49, 48.43], [-3.22, -8.72, 47.04], [-2.11, -5.21, 47.18], [-5.69, 0.13, 47.18], [-7.61, -8.15, 47.03], [-8.28, -2.46, 46.0], [-7.15, 3.28, 46.0], [-8.86, -0.03, 45.02], [-4.29, -7.96, 44.98], [-6.53, -8.92, 44.97], [-6.58, 0.85, 45.02], [-7.32, -6.96, 43.26], [-5.8, -1.06, 43.26], [-9.06, -4.27, 41.51], [-7.87, -0.8, 41.52], [-7.55, 1.62, 41.51], [-9.39, -6.7, 41.52], [-2.75, -6.96, 40.47], [-5.04, 1.89, 40.47], [-6.93, -1.54, 39.38], [-10.01, -3.53, 39.38], [-8.44, -7.44, 39.38], [-8.5, 2.37, 39.38], [-5.41, -8.43, 37.66], [-7.71, 0.42, 37.66], [-3.34, -8.7, 35.91], [-2.15, -5.23, 35.91], [-5.64, 0.15, 35.91], [-7.48, -8.18, 35.91], [-8.47, -2.54, 34.87], [-6.95, 3.36, 34.87], [-8.84, -0.07, 33.78], [-4.29, -7.96, 33.78], [-6.54, -8.92, 33.78], [-6.59, 0.89, 33.78], [-7.3, -6.95, 32.03], [-5.83, -1.07, 32.05], [-9.03, -4.24, 30.31], [-7.88, -0.8, 30.29], [-7.5, 1.62, 30.4], [-9.36, -6.68, 30.28], [-2.78, -6.96, 29.21], [-5.03, 2.0, 29.18], [-6.9, -1.54, 28.17], [-10.02, -3.52, 28.19], [-8.47, -7.41, 28.1], [-0.9, -3.5, 28.34], [-7.81, 0.47, 26.64]], "largest_force_eV_per_A": 0.033}, "notes_on_the_results": {"warnings": ["The slab of CdAs₂ carries a field, by which its levels are put 0.17 eV higher at the interface than in its middle. The values are less sure for that.", "Alone, the slab of CdAs₂ has states deep in its gap, as a face that isn't fully reconstructed does. Its bare levels, the dipole and the work may therefore be far from a real surface's, and so may the line-up where the crystals hardly bond.", "The joined cell has next to no gap in r²SCAN, so the offsets depend on how the states there are filled.", "Alone, the slab of CdAs₂ has rearranged, moving an atom of Cd by 4.1 Å. Its bare levels are that slab's, and the work is measured against it.", "The joined cell is the search's own, and wasn't started again from the lower bare film, so it may not be the lowest. A lower one would have a higher work, and could have another line-up and dipole.", "The comparison with measurements had each search's own bare slabs and joined cell, so it doesn't test a work that is found this way."], "why_null": "Values of interface_dipole_eV that aren't known to be sound are left out."}, "run_times": ["structure search with the learned potential PET-MAD and D3 (216 atoms): 800 s on 16 vCPUs (AMD EPYC).", "r²SCAN+rVV10 potentials and edges of a bulk crystal in our DFT code, 2 runs (6 to 8 atoms): 7 to 9 s each on 16 vCPUs (AMD EPYC).", "HSE06 band edges of a bulk crystal in our DFT code, 2 runs (6 to 8 atoms): 15 to 24 s each on 16 vCPUs (AMD EPYC).", "r²SCAN+rVV10 relaxation of a slab in our DFT code, 3 runs (96 to 216 atoms): 122 to 1,594 s each on 16 vCPUs (AMD EPYC, Intel Xeon).", "r²SCAN+rVV10 single point of a slab in our DFT code, 3 runs (96 to 216 atoms): 156 to 766 s each on 16 vCPUs (AMD EPYC, Intel Xeon).", "r²SCAN+rVV10 relaxation of the film that starts from the table's slab in our DFT code (96 atoms): 220 s on 16 vCPUs (Intel Xeon).", "r²SCAN+rVV10 single point of the film that starts from the table's slab in our DFT code (96 atoms): 390 s on 16 vCPUs (Intel Xeon).", "HSE06 band edges of CuBSe₂, at listed points and over the zone, in our DFT code (8 atoms): 20 s on 16 vCPUs (Intel Xeon).", "HSE06 band edges of CdAs₂, at listed points and over the zone, in our DFT code (6 atoms): 24 s on 16 vCPUs (AMD EPYC)."]}